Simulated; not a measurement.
{"series": "Ordered monolayers: R–PO(OH)₂ → RPO₃H* + ½ H₂; bare Cu(111); 3.04 molecules per nm²", "what_changes": "the tail", "about": "These values are gathered from the members' own records, and the series may have further members that aren't given here. A pair of members is compared in the methods that have both. The methods disagree on it if two put it in opposite orders, each by more than any stated margin, and it's otherwise too close to tell if one is within that margin. Signs are counted likewise. A percentage is null where the mean size is within the margin. Agreement between methods doesn't show that they're right.", "quantities": [{"quantity": "the energy of the equation, per molecule, in eV", "methods_and_checks": ["Plane-wave PAW DFT in VASP 6.6.1, at 0 K with no vibrations. rev-vdW-DF2 relaxed the structures, and r²SCAN+rVV10, optB88-vdW and BEEF-vdW are single points on those. These calculations missed our marks against measured monolayers, as their changes of work function are off by 69 to 87%, mostly too negative, and their energies are unchecked. A second, harder search of 55 random layers found a packing over 0.1 eV lower for 3 of them, by up to 0.3 eV (16%). It moved their changes of work function, which depend strongly on the packing, by about 0.14 eV (12%) on average, and by up to 1.6 eV."], "members": [{"member": "R = 1H,1H,2H,2H-perfluorohexyl", "rev-vdW-DF2": -1.63, "r²SCAN+rVV10": -2.01, "optB88-vdW": -2.02, "BEEF-vdW": -1.36}, {"member": "R = pentafluorophenyl", "rev-vdW-DF2": -1.6, "r²SCAN+rVV10": -1.95, "optB88-vdW": -1.92, "BEEF-vdW": -1.26}, {"member": "R = 1H,1H,2H,2H-perfluorodecyl", "rev-vdW-DF2": -1.84, "r²SCAN+rVV10": -2.27, "optB88-vdW": -2.39, "BEEF-vdW": -1.65}, {"member": "R = 12,12,12-trifluorododecyl", "rev-vdW-DF2": -2.2, "r²SCAN+rVV10": -2.55, "optB88-vdW": -2.74, "BEEF-vdW": -1.63}], "agreement": {"margin": 0.1, "all methods": {"on_each_member's_sign": {"agree": 4, "disagree": 0}, "on_each_pair's_order": {"agree": 4, "disagree": 0, "too_close_to_tell": 2}}, "r²SCAN+rVV10 against rev-vdW-DF2": {"on_each_member's_sign": {"agree": 4, "disagree": 0}, "on_each_pair's_order": {"agree": 5, "disagree": 0, "too_close_to_tell": 1}, "mean_difference": -0.377, "mean_absolute_difference_as_percent_of_the_mean_size": 20.8, "mean_absolute_difference_in_changes_between_members_as_percent_of_their_mean_size": 13.4}, "optB88-vdW against rev-vdW-DF2": {"on_each_member's_sign": {"agree": 4, "disagree": 0}, "on_each_pair's_order": {"agree": 5, "disagree": 0, "too_close_to_tell": 1}, "mean_difference": -0.45, "mean_absolute_difference_as_percent_of_the_mean_size": 24.8, "mean_absolute_difference_in_changes_between_members_as_percent_of_their_mean_size": 41.8}, "BEEF-vdW against rev-vdW-DF2": {"on_each_member's_sign": {"agree": 4, "disagree": 0}, "on_each_pair's_order": {"agree": 4, "disagree": 0, "too_close_to_tell": 2}, "mean_difference": 0.343, "mean_absolute_difference_as_percent_of_the_mean_size": 18.8, "mean_absolute_difference_in_changes_between_members_as_percent_of_their_mean_size": 60.2}}}, {"quantity": "the change of work function, in eV", "methods_and_checks": ["Plane-wave PAW DFT in VASP 6.6.1, at 0 K with no vibrations. rev-vdW-DF2 relaxed the structures, and r²SCAN+rVV10, optB88-vdW and BEEF-vdW are single points on those. These calculations missed our marks against measured monolayers, as their changes of work function are off by 69 to 87%, mostly too negative, and their energies are unchecked. A second, harder search of 55 random layers found a packing over 0.1 eV lower for 3 of them, by up to 0.3 eV (16%). It moved their changes of work function, which depend strongly on the packing, by about 0.14 eV (12%) on average, and by up to 1.6 eV."], "members": [{"member": "R = 1H,1H,2H,2H-perfluorohexyl", "rev-vdW-DF2": 0.38, "r²SCAN+rVV10": 0.34, "optB88-vdW": 0.42, "BEEF-vdW": 0.54}, {"member": "R = pentafluorophenyl", "rev-vdW-DF2": -0.03, "r²SCAN+rVV10": -0.12, "optB88-vdW": 0.0, "BEEF-vdW": 0.11}, {"member": "R = 1H,1H,2H,2H-perfluorodecyl", "rev-vdW-DF2": 0.15, "r²SCAN+rVV10": 0.11, "optB88-vdW": 0.22, "BEEF-vdW": 0.34}, {"member": "R = 12,12,12-trifluorododecyl", "rev-vdW-DF2": -0.34, "r²SCAN+rVV10": -0.37, "optB88-vdW": -0.3, "BEEF-vdW": -0.2}], "agreement": {"margin": 0.3, "all methods": {"on_each_member's_sign": {"agree": 1, "disagree": 0, "too_close_to_tell": 3}, "on_each_pair's_order": {"agree": 3, "disagree": 0, "too_close_to_tell": 3}}, "r²SCAN+rVV10 against rev-vdW-DF2": {"on_each_member's_sign": {"agree": 2, "disagree": 0, "too_close_to_tell": 2}, "on_each_pair's_order": {"agree": 3, "disagree": 0, "too_close_to_tell": 3}, "mean_difference": -0.05, "mean_absolute_difference_as_percent_of_the_mean_size": null, "mean_absolute_difference_in_changes_between_members_as_percent_of_their_mean_size": 7.7}, "optB88-vdW against rev-vdW-DF2": {"on_each_member's_sign": {"agree": 1, "disagree": 0, "too_close_to_tell": 3}, "on_each_pair's_order": {"agree": 3, "disagree": 0, "too_close_to_tell": 3}, "mean_difference": 0.045, "mean_absolute_difference_as_percent_of_the_mean_size": null, "mean_absolute_difference_in_changes_between_members_as_percent_of_their_mean_size": 5.1}, "BEEF-vdW against rev-vdW-DF2": {"on_each_member's_sign": {"agree": 1, "disagree": 0, "too_close_to_tell": 3}, "on_each_pair's_order": {"agree": 4, "disagree": 0, "too_close_to_tell": 2}, "mean_difference": 0.158, "mean_absolute_difference_as_percent_of_the_mean_size": null, "mean_absolute_difference_in_changes_between_members_as_percent_of_their_mean_size": 7.3}}}]}